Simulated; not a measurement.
{"subject": "Diffusion of Al along the coincidence interface of Cu(111) with Si-terminated 3C-SiC(111)", "series": ["Solutes and the host's own atoms diffusing along the coincidence interface of Cu(111) with Si-terminated 3C-SiC(111), in which the moving element changes", "Diffusion of Al along interfaces of Cu (fcc), in which the liner or cap changes"], "method": "Plane-wave PAW r²SCAN, at a cutoff of 450 eV, with no spin–orbit coupling, zero-point energy, tunnelling or entropy. The periodic cell has 163 sites and one defect, 9.1 Å from its images. Its size is fixed, as are the atoms at its second interface, 14.4 Å away through the Cu and 10.3 Å on the other side. The perfect crystal's cell has 108 sites, and meshes that are about as dense. A learned potential proposed the defect's forms and the hops between them, some of several atoms at once, from 4.5 Å into the Cu, where heights are negative, to 1.0 Å beyond the interface. The guest wasn't tried on the sites of the SiC or inside that, where it may lie lower. An optimiser of ours then relaxed on r²SCAN's forces the forms that might be lowest, and the forms and saddles of the lowest routes, aiming at 0.03 eV/Å, on 6 k-points and with a Gaussian smearing of 0.25 eV. Those runs had no spin. Hops in which atoms pass from site to site in a ring round the cell were left out. Each relaxed hop was traced from end to end, in steps that move no atom by more than about 1 Å, so a short one may have no points but its ends and its top. No frequencies were calculated. Each energy is a single point on 34 k-points, with a search for lower electronic states, extrapolated from a smearing of 0.15 eV. There the program solves a few k-points and interpolates to the rest, and the search's trials take a coarser mesh. The other methods are such single points on r²SCAN's deciding structures, on 34 k-points, scaled to their own volume of Cu: PBEsol (390 eV, lengths × 0.9964) and RPBE (390 eV, lengths × 1.0269). Lengths, charges and moments are r²SCAN's. A route is a chain of hops that carries Al on without end, at least partly along the named direction, and its migration barrier is its highest point over that defect's lowest form. A guest and its vacancy or extra atom travel together, within about half the cell's width, so routes on which they part are left out. Each activation energy counts from the lowest state in its own cell, so where the interface binds the mover it can have a higher one than the crystal and still carry more. An activation energy adds the cost of forming that defect from the lowest state of Al in the same cell, with the host's atoms taken from or given to the perfect crystal.", "known_errors": "In random cases without a gap, a second search, twice as hard and on another potential, changed the easiest direction's value by 0.03 eV on average (2% of the mean value), and by over 0.1 eV in 4 of 32, and the other direction's by 0.02 eV on average (1% of the mean value), and by over 0.1 eV in 3 of 32. In tests, mostly of metals' grain boundaries, a new search in a cell of about twice the area changed the easiest direction's value by 0.15 eV on average (8% of the mean value), and by over 0.1 eV in 7 of 12, and the other direction's by 0.13 eV on average (6% of the mean value), and by over 0.1 eV in 3 of 11. One ordered boundary or interface at 0 K isn't a real one, which is more disordered and has many routes.", "lab_check": "This sort missed its lab check, of activation energies along wires' interfaces. Differences between liners or caps were off by 0.39 eV, or 128% of their measured size. Real liners and caps are often amorphous, and ours are crystals.", "clean_interface": {"method": "r²SCAN", "surface_cells_of_wire_and_partner": [13, 9], "angle_between_their_shortest_lattice_vectors_deg": 13.9, "wire_strain_percent": 0, "partner_principal_strains_percent": [-1.4, -1.4], "wire_thickness_A": 14.4, "partner_thickness_A": 10.3, "wire_atoms_in_a_full_layer": 13, "wire_atoms_added_at_the_interface": 0, "wires_outer_layers": [{"atoms": 13, "spacing_from_the_partners_first_layer_A": 2.2}], "pairs_across_the_interface": {"Cu-C": {"shortest_A": 2.81}, "Cu-Si": {"shortest_A": 2.33, "within_2.92_A": {"pairs_per_nm2": 26.4, "mean_A": 2.55}}}, "work_of_separation_J_m2": 3.3, "work_of_parting_one_layer_within_the_wire_J_m2": 2.95, "found_by": "learned potentials' searches over translations and the number of the wire's atoms, with the lowest forms relaxed in r²SCAN. The orientation and termination were chosen, and the interface was kept sharp."}, "in_the_perfect_crystal": [{"defect": "Al on a site", "searched": {"PET-MAD": {"starts": 5, "forms": 1}, "r²SCAN": {"forms": 1}}, "forms": [{"form": "A", "Al": {"neighbours_A": {"Cu": [2.54, 2.54, 2.54, 2.54, 2.54, 2.54, 2.54, 2.55, 2.55, 2.55, 2.55, 2.55]}, "next_atom_beyond_those_A": 3.58, "Voronoi_volume_A3": 11.7, "from_the_nearest_Cu_site_A": 0.0, "Bader_charge_e": 1.75}, "over_the_lowest_form_eV": {"r²SCAN": 0.0}}], "lowest_form_over_the_lowest_state_of_Al_here_eV": {"r²SCAN": 0.0, "PBEsol": 0.0, "RPBE": 0.0}}, {"defect": "Al in place of Cu, with one Cu vacancy", "searched": {"PET-MAD": {"starts": 20, "forms": 8, "paths": 22}, "r²SCAN": {"forms": 8, "paths": 2, "further_tops_looked_at": 5}}, "forms": [{"form": "A", "Al": {"neighbours_A": {"Cu": [2.51, 2.51, 2.51, 2.51, 2.53, 2.53, 2.57, 2.57, 2.57, 2.57, 2.6]}, "next_atom_beyond_those_A": 3.49, "Voronoi_volume_A3": 12.6, "from_the_nearest_Cu_site_A": 0.07, "Bader_charge_e": 1.7}, "emptiest_Cu_site_before_it_was_emptied": {"neighbours_A": {"Cu": [2.53, 2.53, 2.53, 2.53, 2.53, 2.53, 2.53, 2.53, 2.53, 2.53, 2.53, 2.53]}, "next_atom_beyond_those_A": 3.58, "Voronoi_volume_A3": 11.4}, "nearest_atom_to_that_site_now_A": 2.46, "Al_to_that_A": 2.46, "over_the_lowest_form_eV": {"r²SCAN": 0.0}}, {"form": "B", "Al": {"neighbours_A": {"Cu": [2.54, 2.54, 2.54, 2.54, 2.54, 2.54, 2.54, 2.54, 2.55, 2.55, 2.55, 2.55]}, "next_atom_beyond_those_A": 3.58, "Voronoi_volume_A3": 11.6, "from_the_nearest_Cu_site_A": 0.02, "Bader_charge_e": 1.76}, "emptiest_Cu_site_before_it_was_emptied": {"neighbours_A": {"Cu": [2.53, 2.53, 2.53, 2.53, 2.53, 2.53, 2.53, 2.53, 2.53, 2.53, 2.53, 2.53]}, "next_atom_beyond_those_A": 3.58, "Voronoi_volume_A3": 11.4}, "nearest_atom_to_that_site_now_A": 2.49, "Al_to_that_A": 3.56, "over_the_lowest_form_eV": {"r²SCAN": 0.02}}], "lowest_form_over_the_lowest_state_of_Al_here_eV": {"r²SCAN": 1.13, "PBEsol": 1.2, "RPBE": 0.98}, "main_hops": [{"hop": 1, "between_forms": ["A", "A"], "atoms_that_move_A": [["Al", 2.38]], "Al_at_the_top": {"neighbours_A": {"Cu": [2.35, 2.35, 2.35, 2.35, 2.73, 2.73, 2.73, 2.73]}, "next_atom_beyond_those_A": 3.31, "Voronoi_volume_A3": 14.5, "Bader_charge_e": 1.72}, "top_over_its_two_ends_eV": {"r²SCAN": [0.68, 0.68]}, "top_over_the_lowest_form_eV": {"r²SCAN": 0.68}}, {"hop": 2, "between_forms": ["A", "B"], "atoms_that_move_A": [["Cu", 2.46]], "Cu_at_the_top": {"neighbours_A": {"Cu": [2.33, 2.34, 2.35, 2.35, 2.7, 2.72, 2.74], "Al": [2.7]}, "next_atom_beyond_those_A": 3.3, "Voronoi_volume_A3": 14.4, "Bader_charge_e": 0.02}, "top_over_its_two_ends_eV": {"r²SCAN": [0.76, 0.74]}, "top_over_the_lowest_form_eV": {"r²SCAN": 0.76}}], "lowest_route_in_any_direction": {"hops_in_a_repeat": 7, "repeat_A": 2.53, "highest_hop": 2, "migration_barrier_eV": {"r²SCAN": 0.76, "PBEsol": 0.78, "RPBE": 0.65}}}, {"defect": "Al as an interstitial, or on a site beside an interstitial Cu atom", "not_calculated": "The learned potential put this defect's forms, and any routes that it found, over 1 eV above another's."}], "at_the_interface": [{"defect": "Al on a site", "searched": {"PET-MAD": {"starts": 26, "forms": 10}, "r²SCAN": {"forms": 8}}, "forms": [{"form": "A", "Al": {"height_A": -3.16, "neighbours_A": {"Cu": [2.54, 2.54, 2.54, 2.54, 2.54, 2.54, 2.56, 2.56, 2.56, 2.56, 2.56, 2.56]}, "next_atom_beyond_those_A": 3.57, "Voronoi_volume_A3": 11.7, "from_the_nearest_Cu_site_A": 0.01, "Bader_charge_e": 1.71}, "over_the_lowest_form_eV": {"r²SCAN": 0.0}}, {"form": "B", "Al": {"height_A": -3.15, "neighbours_A": {"Cu": [2.52, 2.53, 2.53, 2.53, 2.54, 2.54, 2.56, 2.57, 2.58, 2.58, 2.61, 2.62]}, "next_atom_beyond_those_A": 3.46, "Voronoi_volume_A3": 11.8, "from_the_nearest_Cu_site_A": 0.03, "Bader_charge_e": 1.69}, "over_the_lowest_form_eV": {"r²SCAN": 0.01}}, {"form": "C", "Al": {"height_A": -3.24, "neighbours_A": {"Cu": [2.51, 2.52, 2.53, 2.53, 2.53, 2.53, 2.54, 2.55, 2.56, 2.56, 2.57, 2.59]}, "next_atom_beyond_those_A": 3.53, "Voronoi_volume_A3": 11.6, "from_the_nearest_Cu_site_A": 0.02, "Bader_charge_e": 1.71}, "over_the_lowest_form_eV": {"r²SCAN": 0.03}}], "lowest_form_over_the_lowest_state_of_Al_here_eV": {"r²SCAN": 0.0, "PBEsol": 0.0, "RPBE": 0.0}}, {"defect": "Al in place of Cu, with one Cu vacancy", "searched": {"PET-MAD": {"starts": 240, "forms": 210, "paths": 545}, "r²SCAN": {"forms": 22, "paths": 18, "further_tops_looked_at": 21}}, "forms": [{"form": "A", "Al": {"height_A": -3.07, "neighbours_A": {"Cu": [2.5, 2.51, 2.51, 2.52, 2.53, 2.53, 2.57, 2.57, 2.6, 2.6, 2.63]}, "next_atom_beyond_those_A": 3.47, "Voronoi_volume_A3": 12.8, "from_the_nearest_Cu_site_A": 0.12, "Bader_charge_e": 1.67}, "emptiest_Cu_site_before_it_was_emptied": {"height_A": -1.07, "neighbours_A": {"Cu": [2.47, 2.51, 2.51, 2.54, 2.55, 2.56, 2.57, 2.57, 2.58], "Si": [2.6, 2.74]}, "next_atom_beyond_those_A": 3.11, "Voronoi_volume_A3": 12.4}, "nearest_atom_to_that_site_now_A": 2.42, "Al_to_that_A": 2.42, "over_the_lowest_form_eV": {"r²SCAN": 0.0}}, {"form": "B", "Al": {"height_A": -3.08, "neighbours_A": {"Cu": [2.48, 2.51, 2.51, 2.52, 2.54, 2.56, 2.57, 2.59, 2.59, 2.6, 2.63]}, "next_atom_beyond_those_A": 3.37, "Voronoi_volume_A3": 12.8, "from_the_nearest_Cu_site_A": 0.1, "Bader_charge_e": 1.66}, "emptiest_Cu_site_before_it_was_emptied": {"height_A": -1.07, "neighbours_A": {"Cu": [2.47, 2.51, 2.51, 2.54, 2.55, 2.56, 2.57, 2.57, 2.58], "Si": [2.6, 2.74]}, "next_atom_beyond_those_A": 3.11, "Voronoi_volume_A3": 12.4}, "nearest_atom_to_that_site_now_A": 2.4, "Al_to_that_A": 2.49, "over_the_lowest_form_eV": {"r²SCAN": 0.02}}, {"form": "C", "Al": {"height_A": -3.13, "neighbours_A": {"Cu": [2.48, 2.51, 2.51, 2.52, 2.55, 2.55, 2.56, 2.56, 2.56, 2.56, 2.6]}, "next_atom_beyond_those_A": 3.52, "Voronoi_volume_A3": 12.5, "from_the_nearest_Cu_site_A": 0.12, "Bader_charge_e": 1.68}, "emptiest_Cu_site_before_it_was_emptied": {"height_A": -1.07, "neighbours_A": {"Cu": [2.47, 2.51, 2.51, 2.54, 2.55, 2.56, 2.57, 2.57, 2.58], "Si": [2.6, 2.74]}, "next_atom_beyond_those_A": 3.11, "Voronoi_volume_A3": 12.4}, "nearest_atom_to_that_site_now_A": 2.37, "Al_to_that_A": 2.5, "over_the_lowest_form_eV": {"r²SCAN": 0.04}}, {"form": "D", "Al": {"height_A": -3.16, "neighbours_A": {"Cu": [2.5, 2.51, 2.53, 2.53, 2.54, 2.55, 2.57, 2.57, 2.59, 2.59, 2.6]}, "next_atom_beyond_those_A": 3.44, "Voronoi_volume_A3": 12.7, "from_the_nearest_Cu_site_A": 0.07, "Bader_charge_e": 1.65}, "emptiest_Cu_site_before_it_was_emptied": {"height_A": -3.18, "neighbours_A": {"Cu": [2.49, 2.51, 2.52, 2.52, 2.52, 2.53, 2.53, 2.54, 2.54, 2.55, 2.57, 2.62]}, "next_atom_beyond_those_A": 3.51, "Voronoi_volume_A3": 11.5}, "nearest_atom_to_that_site_now_A": 2.34, "Al_to_that_A": 2.47, "over_the_lowest_form_eV": {"r²SCAN": 0.18}}, {"form": "E", "Al": {"height_A": -3.18, "neighbours_A": {"Cu": [2.5, 2.51, 2.51, 2.52, 2.53, 2.55, 2.55, 2.59, 2.59, 2.59, 2.65]}, "next_atom_beyond_those_A": 3.5, "Voronoi_volume_A3": 12.7, "from_the_nearest_Cu_site_A": 0.07, "Bader_charge_e": 1.65}, "emptiest_Cu_site_before_it_was_emptied": {"height_A": -3.16, "neighbours_A": {"Cu": [2.53, 2.53, 2.53, 2.53, 2.53, 2.53, 2.54, 2.54, 2.54, 2.54, 2.54, 2.54]}, "next_atom_beyond_those_A": 3.57, "Voronoi_volume_A3": 11.5}, "nearest_atom_to_that_site_now_A": 2.46, "Al_to_that_A": 2.46, "over_the_lowest_form_eV": {"r²SCAN": 0.26}}], "lowest_form_over_the_lowest_state_of_Al_here_eV": {"r²SCAN": 0.89, "PBEsol": 1.0, "RPBE": 0.83}, "main_hops": [{"hop": 1, "between_forms": ["one that isn't listed", "one that isn't listed"], "atoms_that_move_A": [["Al", 2.34]], "Al_at_the_top": {"height_A": -3.13, "neighbours_A": {"Cu": [2.33, 2.34, 2.4, 2.46, 2.6, 2.71, 2.72, 2.73]}, "next_atom_beyond_those_A": 3.29, "Voronoi_volume_A3": 14.6, "Bader_charge_e": 1.67}, "top_over_the_lowest_form_eV": {"r²SCAN": 0.78}}, {"hop": 2, "between_forms": ["one that isn't listed", "one that isn't listed"], "atoms_that_move_A": [["Cu", 2.56]], "Cu_at_the_top": {"height_A": -2.07, "neighbours_A": {"Cu": [2.35, 2.35, 2.35, 2.37, 2.59, 2.68, 2.74, 2.8]}, "next_atom_beyond_those_A": 3.22, "Voronoi_volume_A3": 14.7, "Bader_charge_e": 0.07}, "top_over_the_lowest_form_eV": {"r²SCAN": 0.78}}, {"hop": 3, "between_forms": ["one that isn't listed", "one that isn't listed"], "atoms_that_move_A": [["Al", 2.36]], "Al_at_the_top": {"height_A": -3.12, "neighbours_A": {"Cu": [2.34, 2.35, 2.38, 2.44, 2.67, 2.74, 2.75, 2.79]}, "next_atom_beyond_those_A": 3.18, "Voronoi_volume_A3": 14.7, "Bader_charge_e": 1.65}, "top_over_the_lowest_form_eV": {"r²SCAN": 0.83}}, {"hop": 4, "between_forms": ["D", "E"], "atoms_that_move_A": [["Al", 2.41]], "Al_at_the_top": {"height_A": -3.19, "neighbours_A": {"Cu": [2.33, 2.34, 2.37, 2.41, 2.66, 2.67, 2.67, 2.69]}, "next_atom_beyond_those_A": 3.25, "Voronoi_volume_A3": 14.4, "Bader_charge_e": 1.69}, "top_over_its_two_ends_eV": {"r²SCAN": [0.66, 0.58]}, "top_over_the_lowest_form_eV": {"r²SCAN": 0.84}}], "lowest_route_along_[-101]": {"hops_in_a_repeat": 20, "repeat_A": {"[-101]": 8.85, "[1-21]": 2.19}, "highest_hop": 4, "migration_barrier_eV": {"r²SCAN": 0.84, "PBEsol": 0.74, "RPBE": 0.69}}, "lowest_route_along_[1-21]": {"hops_in_a_repeat": 20, "repeat_A": {"[-101]": 8.85, "[1-21]": 2.19}, "highest_hop": 4, "migration_barrier_eV": {"r²SCAN": 0.84, "PBEsol": 0.74, "RPBE": 0.69}}}, {"defect": "Al as an interstitial, or on a site beside an interstitial Cu atom", "not_calculated": "The learned potential put this defect's forms, and any routes that it found, over 1 eV above another's."}], "result": {"in the perfect crystal": {"carried_in_r²SCAN_by": "Al in place of Cu, with one Cu vacancy", "activation_energy_eV": {"r²SCAN": 1.88, "PBEsol": 1.98, "RPBE": 1.63}}, "along [-101]": {"carried_in_r²SCAN_by": "Al in place of Cu, with one Cu vacancy", "activation_energy_eV": {"r²SCAN": 1.73, "PBEsol": 1.75, "RPBE": 1.52}}, "along [1-21]": {"carried_in_r²SCAN_by": "Al in place of Cu, with one Cu vacancy", "activation_energy_eV": {"r²SCAN": 1.73, "PBEsol": 1.75, "RPBE": 1.52}}, "segregation_energy_eV_negative_if_bound": {"r²SCAN": 0.03, "PBEsol": 0.04, "RPBE": 0.0}, "easiest_top_over_the_lowest_state_in_the_perfect_crystal_eV": {"r²SCAN": 1.77, "PBEsol": 1.78, "RPBE": 1.52}, "easiest_direction_less_the_perfect_crystal_eV": {"r²SCAN": -0.15, "PBEsol": -0.23, "RPBE": -0.11}, "agreement": "The methods agree on the sign. In r²SCAN, PBEsol and RPBE the activation energy is lower along the interface. They span 0.12 eV, or 52% of the largest.", "with_the_segregation_energy_counted": {"about": "That difference plus the segregation energy is the change in the activation energy of the flux of Al, while it's dilute and in equilibrium with the perfect crystal. A strongly bound one soon fills its sites, and then gains less.", "easiest_direction_less_the_perfect_crystal_eV": {"r²SCAN": -0.12, "PBEsol": -0.2, "RPBE": -0.11}, "agreement": "The methods agree on the sign. In r²SCAN, PBEsol and RPBE that flux has a lower activation energy along the interface. They span 0.09 eV, or 45% of the largest."}, "log10_rates": {"about": "The common logarithm of (kT/h) exp(−E/kT), per second, with that activation energy as E. The prefactor is assumed, and entropies and correlation are left out, so it may be off by a few powers of ten.", "at_100_C": {"easiest direction": {"r²SCAN": -10.5, "PBEsol": -10.7, "RPBE": -7.6, "spread": 3.1}, "perfect crystal": {"r²SCAN": -12.5, "PBEsol": -13.9, "RPBE": -9.1, "spread": 4.8}}, "at_400_C": {"easiest direction": {"r²SCAN": 0.2, "PBEsol": 0.0, "RPBE": 1.8, "spread": 1.8}, "perfect crystal": {"r²SCAN": -0.9, "PBEsol": -1.7, "RPBE": 0.9, "spread": 2.6}}}}, "structures": {"of": "Al in place of Cu, with one Cu vacancy, at the interface, relaxed in r²SCAN", "cell_A": [[8.8487, 2.1895, 0.0], [-6.3205, 6.5684, 0.0], [0.0, 0.0, 24.6907]], "interface_at_z_A": 12.35, "symbols": "Si Si Si Si Si Si Si Si Si C C C C C C C C C Cu Cu Cu Cu Cu Cu Cu Cu Cu Cu Cu Cu Cu Si Si Si Si Si Si Si Si Si C C C C C C C C C Si Si Si Si Si Si Si Si Si C C C C C C C C C Si Si Si Si Si Si Si Si Si C C C C C C C C C Cu Cu Cu Cu Cu Cu Cu Cu Cu Cu Cu Cu Cu Cu Cu Cu Cu Cu Cu Cu Cu Cu Cu Cu Cu Cu Cu Cu Cu Cu Cu Cu Cu Cu Cu Cu Cu Cu Cu Cu Cu Cu Cu Cu Cu Cu Cu Cu Cu Cu Cu Cu Cu Cu Cu Cu Cu Cu Cu Cu Cu Cu Cu Cu Cu Cu Cu Cu Cu Cu Cu Cu Cu Cu Cu Cu Al", "lowest_form_A": [[-2.1, 2.19, 21.06], [-6.31, 6.56, 21.04], [0.85, 2.91, 21.06], [-4.21, 4.38, 21.06], [-3.35, 7.3, 21.06], [3.8, 3.65, 21.06], [-1.25, 5.11, 21.08], [5.92, 1.46, 21.06], [1.69, 5.83, 21.06], [-0.83, 3.4, 21.69], [1.28, 1.2, 21.67], [2.11, 4.13, 21.62], [-2.94, 5.59, 21.69], [4.23, 1.94, 21.62], [5.06, 4.87, 21.62], [0.01, 6.33, 21.69], [7.19, 2.69, 21.67], [2.94, 7.06, 21.67], [5.03, 4.46, 23.58], [3.69, 6.58, 23.55], [-6.31, 6.56, 23.5], [-1.25, 2.24, 23.5], [-2.57, 4.43, 23.49], [-3.74, 6.54, 23.5], [1.32, 2.08, 23.55], [-0.01, 4.31, 23.49], [-1.18, 6.58, 23.49], [3.9, 2.17, 23.58], [2.48, 4.3, 23.58], [1.23, 6.54, 23.5], [6.4, 2.28, 23.55], [2.94, 0.73, 13.47], [-1.31, 5.12, 13.41], [-0.43, 8.01, 13.45], [0.85, 2.9, 13.43], [1.71, 5.84, 13.44], [-6.31, 6.56, 13.45], [3.8, 3.65, 13.47], [-4.19, 4.38, 13.46], [6.74, 4.36, 13.44], [4.21, 1.94, 14.12], [0.0, 6.3, 14.08], [7.16, 2.66, 14.1], [2.11, 4.13, 14.09], [2.96, 7.05, 14.11], [1.26, 1.21, 14.12], [5.07, 4.86, 14.12], [-2.96, 5.6, 14.14], [-0.84, 3.42, 14.06], [-2.95, 5.6, 16.02], [-0.84, 3.41, 15.98], [0.0, 6.32, 15.99], [1.26, 1.21, 16.01], [2.11, 4.13, 16.0], [2.96, 7.05, 16.0], [4.22, 1.94, 16.01], [5.07, 4.86, 16.01], [7.16, 2.67, 15.99], [-1.68, 6.81, 16.64], [0.42, 4.62, 16.62], [1.27, 7.53, 16.62], [2.53, 2.43, 16.63], [3.38, 5.35, 16.63], [-4.64, 6.08, 16.64], [5.48, 3.16, 16.63], [-2.52, 3.89, 16.63], [-0.42, 1.7, 16.62], [-2.52, 3.89, 18.53], [-0.42, 1.7, 18.52], [0.43, 4.62, 18.53], [-4.63, 6.08, 18.52], [2.54, 2.43, 18.53], [3.38, 5.35, 18.53], [-1.67, 6.81, 18.54], [5.48, 3.16, 18.53], [1.27, 7.54, 18.52], [-1.26, 5.11, 19.17], [0.84, 2.91, 19.15], [1.69, 5.84, 19.15], [-3.36, 7.29, 19.15], [3.8, 3.64, 19.14], [-4.21, 4.38, 19.15], [-0.41, 8.03, 19.16], [-2.1, 2.19, 19.15], [-6.32, 6.57, 19.14], [6.33, 3.66, 0.91], [5.06, 5.87, 0.91], [-5.04, 5.85, 0.9], [0.0, 1.45, 0.9], [-1.27, 3.65, 0.88], [-2.5, 5.86, 0.88], [2.56, 1.46, 0.91], [1.26, 3.62, 0.91], [0.02, 5.81, 0.88], [5.11, 1.46, 0.91], [3.81, 3.65, 0.92], [2.54, 5.82, 0.91], [1.29, 8.01, 0.9], [7.61, 2.92, 2.97], [-2.51, 2.93, 2.97], [-3.76, 5.12, 2.97], [1.29, 0.73, 2.97], [0.01, 2.91, 2.97], [-1.24, 5.11, 2.96], [-2.49, 7.3, 2.97], [2.55, 2.92, 2.98], [1.29, 5.1, 2.97], [0.04, 7.28, 2.96], [5.09, 2.92, 2.98], [3.82, 5.11, 2.98], [2.56, 7.3, 2.97], [-2.49, 4.38, 5.04], [-3.75, 6.58, 5.03], [1.3, 2.19, 5.03], [0.03, 4.37, 5.04], [-1.22, 6.56, 5.04], [3.83, 2.19, 5.04], [2.56, 4.37, 5.04], [1.31, 6.56, 5.03], [6.36, 2.18, 5.03], [5.09, 4.38, 5.04], [3.83, 6.57, 5.03], [-6.28, 6.57, 5.02], [-1.24, 2.19, 5.03], [-1.23, 3.64, 7.11], [-2.47, 5.84, 7.11], [2.58, 1.46, 7.1], [1.32, 3.64, 7.11], [0.06, 5.83, 7.12], [5.11, 1.47, 7.1], [3.84, 3.65, 7.12], [2.58, 5.83, 7.1], [1.31, 8.02, 7.08], [6.35, 3.65, 7.1], [5.09, 5.84, 7.11], [-5.0, 5.84, 7.07], [0.04, 1.45, 7.07], [0.05, 2.9, 9.16], [-2.46, 7.32, 9.18], [2.59, 2.92, 9.19], [1.33, 5.07, 9.2], [0.07, 7.29, 9.16], [5.1, 2.93, 9.19], [3.84, 5.1, 9.2], [2.59, 7.3, 9.11], [7.62, 2.92, 9.12], [-2.5, 2.93, 9.19], [-3.75, 5.13, 9.16], [1.32, 0.74, 9.11], [1.25, 2.27, 11.2], [-1.2, 6.56, 11.32], [3.83, 2.22, 11.36], [2.57, 4.4, 11.36], [1.36, 6.53, 11.18], [6.36, 2.14, 11.22], [5.12, 4.39, 11.36], [3.88, 6.61, 11.22], [-6.27, 6.59, 11.13], [-1.24, 2.19, 11.2], [-2.48, 4.43, 11.31], [-3.75, 6.66, 11.2], [-1.18, 5.09, 9.28]], "top_of_the_easiest_route_A": [[-2.1, 2.19, 21.06], [-6.31, 6.56, 21.04], [0.85, 2.91, 21.06], [-4.21, 4.38, 21.06], [-3.35, 7.3, 21.06], [3.8, 3.65, 21.06], [-1.25, 5.11, 21.08], [5.92, 1.46, 21.06], [1.69, 5.83, 21.06], [-0.83, 3.4, 21.69], [1.28, 1.2, 21.67], [2.11, 4.13, 21.62], [-2.94, 5.59, 21.69], [4.23, 1.94, 21.62], [5.06, 4.87, 21.62], [0.01, 6.33, 21.69], [7.19, 2.69, 21.67], [2.94, 7.06, 21.67], [5.03, 4.46, 23.58], [3.69, 6.58, 23.55], [-6.31, 6.56, 23.5], [-1.25, 2.24, 23.5], [-2.57, 4.43, 23.49], [-3.74, 6.54, 23.5], [1.32, 2.08, 23.55], [-0.01, 4.31, 23.49], [-1.18, 6.58, 23.49], [3.9, 2.17, 23.58], [2.48, 4.3, 23.58], [1.23, 6.54, 23.5], [6.4, 2.28, 23.55], [2.95, 0.74, 13.42], [-1.26, 5.1, 13.42], [-0.44, 8.01, 13.48], [0.84, 2.92, 13.44], [1.69, 5.83, 13.46], [-6.32, 6.55, 13.44], [3.8, 3.66, 13.48], [-4.2, 4.37, 13.44], [6.75, 4.35, 13.45], [4.2, 1.94, 14.12], [0.0, 6.3, 14.12], [7.17, 2.65, 14.11], [2.1, 4.13, 14.11], [2.96, 7.04, 14.11], [1.26, 1.21, 14.09], [5.07, 4.86, 14.11], [-2.94, 5.6, 14.08], [-0.85, 3.39, 14.1], [-2.94, 5.59, 15.99], [-0.84, 3.4, 16.0], [0.0, 6.31, 16.01], [1.27, 1.21, 15.99], [2.11, 4.13, 16.01], [2.96, 7.05, 16.0], [4.21, 1.94, 16.01], [5.07, 4.86, 16.01], [7.17, 2.66, 16.0], [-1.68, 6.81, 16.63], [0.42, 4.61, 16.64], [1.27, 7.53, 16.63], [2.53, 2.43, 16.63], [3.38, 5.35, 16.63], [-4.63, 6.08, 16.62], [5.48, 3.16, 16.63], [-2.52, 3.89, 16.63], [-0.42, 1.69, 16.62], [-2.52, 3.89, 18.53], [-0.42, 1.7, 18.52], [0.43, 4.61, 18.54], [-4.63, 6.08, 18.52], [2.53, 2.42, 18.53], [3.38, 5.35, 18.53], [-1.68, 6.81, 18.53], [5.48, 3.16, 18.53], [1.27, 7.53, 18.52], [-1.26, 5.11, 19.17], [0.85, 2.91, 19.15], [1.69, 5.84, 19.15], [-3.37, 7.29, 19.15], [3.8, 3.64, 19.14], [-4.21, 4.38, 19.15], [-0.41, 8.02, 19.15], [-2.1, 2.19, 19.15], [-6.31, 6.56, 19.14], [6.32, 3.66, 0.91], [5.05, 5.87, 0.9], [-5.04, 5.86, 0.9], [-0.01, 1.46, 0.9], [-1.27, 3.66, 0.88], [-2.5, 5.86, 0.87], [2.56, 1.46, 0.91], [1.26, 3.62, 0.91], [0.02, 5.82, 0.88], [5.11, 1.46, 0.9], [3.8, 3.65, 0.92], [2.53, 5.82, 0.91], [1.29, 8.02, 0.9], [7.6, 2.93, 2.97], [-2.52, 2.93, 2.95], [-3.77, 5.13, 2.94], [1.27, 0.75, 2.95], [0.0, 2.93, 2.98], [-1.24, 5.12, 2.95], [-2.49, 7.31, 2.96], [2.55, 2.92, 2.99], [1.28, 5.11, 2.98], [0.04, 7.3, 2.97], [5.08, 2.92, 2.98], [3.81, 5.12, 2.98], [2.55, 7.31, 2.97], [-2.5, 4.37, 4.99], [-3.78, 6.59, 4.97], [1.29, 2.21, 5.03], [0.03, 4.4, 5.07], [-1.22, 6.58, 5.03], [3.84, 2.19, 5.05], [2.56, 4.38, 5.04], [1.3, 6.57, 5.05], [6.34, 2.19, 5.06], [5.08, 4.38, 5.03], [3.82, 6.58, 5.01], [-6.3, 6.59, 5.01], [-1.25, 2.2, 5.04], [-1.24, 3.69, 7.13], [-2.54, 5.82, 6.96], [2.6, 1.47, 7.08], [1.32, 3.67, 7.12], [0.02, 5.86, 7.19], [5.09, 1.44, 7.19], [3.85, 3.64, 7.12], [2.57, 5.84, 7.1], [1.32, 8.06, 7.08], [6.35, 3.66, 7.12], [5.08, 5.83, 7.07], [-5.03, 5.88, 7.03], [0.04, 1.51, 7.08], [0.07, 3.0, 9.16], [2.64, 2.91, 9.18], [1.34, 5.14, 9.19], [0.26, 7.44, 9.23], [5.14, 2.92, 9.23], [3.87, 5.1, 9.17], [2.66, 7.33, 9.1], [7.69, 3.03, 9.13], [-2.46, 2.99, 9.17], [-3.78, 5.11, 9.06], [1.37, 0.78, 9.08], [1.34, 2.27, 11.2], [0.15, 4.46, 11.3], [-0.99, 6.69, 11.4], [3.94, 2.27, 11.4], [2.7, 4.42, 11.31], [1.53, 6.59, 11.21], [6.51, 2.26, 11.3], [5.22, 4.47, 11.37], [4.04, 6.65, 11.18], [-6.16, 6.62, 11.11], [-1.17, 2.28, 11.22], [-2.3, 4.58, 11.13], [-3.58, 6.74, 11.06], [-1.77, 6.3, 9.15]]}, "run_times": ["search for forms and paths on the learned potential PET-MAD, 18 runs (107 to 163 atoms): 3 to 5,005 s each on 8 vCPUs (AMD EPYC, Intel Xeon).", "search for forms and paths on the learned potential PET-MAD, 2 runs (162 to 164 atoms): 2,702 to 11,687 s each on 16 vCPUs (AMD EPYC).", "r²SCAN relaxations of forms, paths and saddles in the DFT code, 77 runs (107 to 163 atoms): 97 to 2,248 s each on 8 vCPUs (AMD EPYC, Intel Xeon).", "r²SCAN single point, with a search for lower electronic states, in the DFT code, 13 runs (107 to 163 atoms): 41 to 47 s each on one H100.", "PBEsol stresses of the perfect crystal, for its lattice, in the DFT code (1 atoms): 4 s on 16 vCPUs (AMD EPYC).", "PBEsol single point, with a search for lower electronic states, in the DFT code, 6 runs (162 to 163 atoms): 24 to 32 s each on one H100.", "RPBE stresses of the perfect crystal, for its lattice, in the DFT code (1 atoms): 5 s on 16 vCPUs (AMD EPYC).", "RPBE single point, with a search for lower electronic states, in the DFT code, 6 runs (162 to 163 atoms): 24 to 27 s each on one H100.", "r²SCAN single point, with a search for lower electronic states, in the DFT code, 5 runs (107 to 163 atoms): 30 to 45 s each on one H200.", "PBEsol single point, with a search for lower electronic states, in the DFT code (163 atoms): 28 s on one H200.", "RPBE single point, with a search for lower electronic states, in the DFT code (163 atoms): 33 s on one H200.", "PBEsol single point, with a search for lower electronic states, in the DFT code, 5 runs (107 to 108 atoms): 364 to 559 s each on 8 vCPUs (AMD EPYC).", "RPBE single point, with a search for lower electronic states, in the DFT code, 5 runs (107 to 108 atoms): 389 to 2,621 s each on 8 vCPUs (AMD EPYC, Intel Xeon).", "r²SCAN single point, with a search for lower electronic states, in the DFT code (108 atoms): 371 s on 16 vCPUs (AMD EPYC)."]}